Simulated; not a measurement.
{"reaction": "Al(C2H5)F2 + HF → AlF3 + C2H6", "what": "Protolysis in the gas: the F of HF takes the place of C2H5 on Al, and that leaves with its H.", "about": "One reaction of two uncharged molecules in the gas. The first is a precursor for atomic layer or chemical vapour deposition, a fragment of one or the product of its earlier exchanges, and the other a co-reactant, etchant, by-product or radical that it may meet. Such reactions run where doses overlap, and are only analogues of those on a surface. The reaction was listed by rule, so the same pair may react faster in another way, and its molecules may never have been made. Each is taken as a monomer, though some, such as BH3 and many of Al's, dimerise. Formulas show which atoms are joined, and no multiple bonds.", "method": {"program": "PySCF 2.15.1, in Gaussian basis sets with density fitting. Elements beyond Kr have scalar-relativistic core potentials, and lighter ones no relativity.", "search": "The learned potential OrbMol-v2 searched each molecule's shapes, conformers and spins. It sought the path from random guesses with the bonds half made, and by drawing the free molecules together, and followed each saddle down on both sides. Isomers of one complex are taken to interconvert freely.", "structures": "The lowest few forms of each molecule and the lowest path's saddles were relaxed in ωB97X-D3(BJ), in def2-TZVP with def2-SVP on C and H. So were that path's intermediates, and the reactants' complex and the deepest one where the potential binds them by over 34 kJ/mol, in one whole spin. That functional also gave the harmonic vibrations (by finite differences), the dipoles, the Mayer bond orders and the Hirshfeld charges, whose free atoms are spherical, spin-restricted Hartree–Fock ones.", "energies": "Single points on those structures in def2-TZVPD, with no counterpoise correction. ωB97M-V is the main method, and each molecule has the spin that is lowest in it. Open shells are unrestricted, and so is a singlet saddle, pair's complex or molecule with a partly filled d shell, where ωB97X-D3(BJ) finds that lower. Those states were tested for stability only in that functional, from which the others start. The d⁰ molecules of Cr, Ru and Os were tested too, unless a doubt says otherwise, but are taken as open shells only where all four functionals prefer that by 8 kJ/mol or more, since exact exchange favours it. Other singlet molecules are restricted and untested. r²SCAN has no exact exchange, and usually puts barriers too low. Spin–orbit coupling is left out, but for the levels of free O, OH and halogen atoms, which are from separate first-order PBE0 runs in our DFT code.", "CCSD(T)": "On restricted Hartree–Fock orbitals with a frozen core, in def2-TZVPP, plus MP2's change on going to def2-QZVPP. It isn't extrapolated to a complete basis. Transition metals' outer s and p shells, and the d shells of Ga to Br and In to I, are correlated in these valence bases with no counterpoise correction, which overbinds their saddles and complexes (by up to 26 kJ/mol, or 39%, in a few tests in MP2).", "thermal_terms": "Ideal gases at 1 bar, of rigid rotors with unscaled harmonic vibrations, each in one conformer. The entropy of modes under about 100 cm⁻¹ is damped by Grimme's formula. All the methods share these terms.", "rates": "Transition-state theory from the free reactants over each saddle, with Eckart's tunnelling. That is in series with their meeting, as hard spheres 5 Å across, and with the products' parting, by detailed balance with such a meeting (or for a single product, with its falling apart at kT/h). They're forward rates, in the limit of high pressure, with any complex in a steady state. An error of 10 kJ/mol changes one eightfold at 300 °C. The shared entropies' error can be tenfold too, and isn't in the spread."}, "known_errors": ["Against measurements on small molecules, ωB97M-V missed three of our five marks. Its reaction enthalpies are off by 7 kJ/mol on average (8%) in 27 cases with no transition metal, which passed, and by 20 (24%) in 14 with one, which missed. Its 16 rates of abstraction are off threefold on average, which passed. Its 12 other rates are off twentyfold, and their changes between like cases by 106%, which missed. The worst are its only two of transition metals: Ti(NMe2)4 with NH3 is ten million times too slow, for no known reason, and Fe(CO)4 with H2, which changes spin, 20,000 times too fast. Its 20 activation energies are off by 7 kJ/mol (42%), which missed. In that order CCSD(T), which lacks that Ti case, is off by 6%, 16%, elevenfold, eightfold and 21%. Four more cases have no calculated rate. Nearly all the rates are of silanes and germanes, and none is of Mo, W, Ru, Rh or Ir, nor of an exchange between centres, a silylation, an addition to an oxo or a transfer of O.", "In 47 random cases with a rate, most of them small, a separate search from other random starts gave one over ten times higher in 1 (2%), by 300,000 times, and over ten times lower in 2.", "DFT refines only the potential's lowest saddle for a stage, unless that fails. "], "molecules": {"Al(C2H5)F2": {"spin": "singlet", "reacting_bonds": ["Al–C 1.93 Å, order 1.09"], "charges_e": ["Al +0.72"], "dipole_D": 2.34, "symmetry_number": 1}, "HF": {"spin": "singlet", "reacting_bonds": ["H–F 0.93 Å, order 0.97"], "dipole_D": 1.9, "symmetry_number": 1}, "AlF3": {"spin": "singlet", "reacting_bonds": ["Al–F 1.64 Å, order 1.15"], "charges_e": ["Al +0.86"], "dipole_D": 0.0, "symmetry_number": 6}, "C2H6": {"spin": "singlet", "reacting_bonds": ["H–C 1.10 Å, order 0.98"], "dipole_D": 0.0, "symmetry_number": 6}}, "reaction_enthalpy_at_298_K_kJ_mol": {"ωB97M-V": -167.1, "PW6B95-D3(BJ)": -169.9, "PBE0-D3(BJ)": -161.2, "r²SCAN-D4": -174.9, "CCSD(T)": -174.6, "range": "13.7 kJ/mol, 8% of their mean size", "signs": "agree"}, "of_which_zero_point_kJ_mol": 8.3, "reaction_entropy_at_298_K_J_mol_K": -12.0, "ωB97M-V_reaction_free_energy_at_1_bar_kJ_mol": {"100 °C": -163.0, "200 °C": -162.1, "300 °C": -160.9, "400 °C": -159.7}, "paths": [{"whole_spin": "singlet", "tries": 192, "path": "The lowest found. A lower one may exist.", "stages": [{"saddle_between": "the reactants' complex and the products' complex, by descents in DFT", "imaginary_mode_cm-1": "620i", "enthalpy_over_the_free_reactants_at_298_K_kJ_mol": {"ωB97M-V": -23.4, "PW6B95-D3(BJ)": -22.3, "PBE0-D3(BJ)": -28.6, "r²SCAN-D4": -41.1, "CCSD(T)": -19.5, "range": "21.6 kJ/mol, 80% of their mean size", "signs": "agree"}, "of_which_zero_point_kJ_mol": 1.8, "entropy_at_298_K_J_mol_K": -144.3, "parting": ["Al–C 2.03 Å, order 0.83", "H–F 1.07 Å, order 0.59"], "forming": ["Al–F 1.90 Å, order 0.51", "H–C 1.61 Å, order 0.24"], "charge_on_the_first_reactants_atoms_e": -0.05, "structure_Å": "Al 0.00 0.00 0.00; C -0.75 -1.31 1.35; H -0.25 -2.25 1.67; H -1.59 -1.72 0.74; C -1.27 -0.57 2.59; H -0.43 -0.19 3.20; H -1.88 -1.22 3.24; H -1.88 0.30 2.32; F -0.31 -0.31 -1.59; F 0.06 1.57 0.50; F 1.62 -0.87 0.47; H 0.82 -1.32 1.02"}], "lowest_complexes_found": [{"what": "the reactants' complex", "enthalpy_over_the_free_reactants_at_298_K_kJ_mol": {"ωB97M-V": -53.8, "PW6B95-D3(BJ)": -52.4, "PBE0-D3(BJ)": -51.4, "r²SCAN-D4": -59.0, "range": "7.6 kJ/mol, 14% of their mean size", "signs": "agree"}, "entropy_at_298_K_J_mol_K": -126.0, "parting": ["Al–C 1.93 Å, order 1.07", "H–F 0.95 Å, order 0.86"], "forming": ["Al–F 2.06 Å, order 0.35", "H–C 3.58 Å, order 0.00"], "charge_on_the_first_reactants_atoms_e": -0.19}]}], "rates": {"°C": [100, 200, 300, 400], "log10_rate_constant_cm3_per_molecule_and_s": {"ωB97M-V": [-10.7, -11.2, -11.5, -11.7], "PW6B95-D3(BJ)": [-10.8, -11.3, -11.6, -11.8], "PBE0-D3(BJ)": [-10.0, -10.6, -11.0, -11.3], "r²SCAN-D4": [-9.3, -9.5, -10.0, -10.3], "CCSD(T)": [-11.2, -11.6, -11.8, -12.0], "range": [1.9, 2.1, 1.8, 1.7]}, "ωB97M-V_log10_chance_per_collision": [-1.4, -2.0, -2.3, -2.5], "ωB97M-V_limited_at_300_°C_by": "a saddle", "ωB97M-V_tunnelling_factor_at_the_highest_saddle": [1.0, 1.0, 1.0, 1.0]}, "doubts": ["Some of these results are doubtful; see the notes after them."], "notes_on_the_results": {"doubts": ["Its highest saddle lies below the free reactants in electronic energy, where transition-state theory overstates the rate. No barrier was sought on the way into the complex before it."]}, "run_times": ["search over shapes, conformers and spins, with the learned potential OrbMol-v2, 4 runs (2 to 10 atoms): 12 to 31 s each on 4 vCPUs (AMD EPYC).", "ωB97X-D3(BJ) relaxations and vibrations, and single points in four functionals, in PySCF (10 atoms): 126 s on 8 vCPUs (AMD EPYC).", "ωB97X-D3(BJ) relaxations and vibrations, and single points in four functionals, in PySCF, 3 runs (2 to 8 atoms): 10 to 55 s each on 4 vCPUs (AMD EPYC).", "search for a reaction's path, with the learned potential OrbMol-v2, 2 runs (12 atoms): 219 to 455 s each on 16 vCPUs (AMD EPYC).", "ωB97X-D3(BJ) saddle search and vibrations, and single points in four functionals, in PySCF (12 atoms): 620 s on 8 vCPUs (AMD EPYC).", "ωB97X-D3(BJ) relaxation of a complex, its vibrations, and single points in four functionals, in PySCF (12 atoms): 268 s on 8 vCPUs (AMD EPYC).", "CCSD(T) in a triple-zeta basis, and MP2 in that and a quadruple-zeta one, in PySCF (12 atoms): 940 s on 16 vCPUs (AMD EPYC).", "CCSD(T) in a triple-zeta basis, and MP2 in that and a quadruple-zeta one, in PySCF (10 atoms): 226 s on 8 vCPUs (AMD EPYC).", "CCSD(T) in a triple-zeta basis, and MP2 in that and a quadruple-zeta one, in PySCF, 3 runs (2 to 8 atoms): 4 to 43 s each on 4 vCPUs (AMD EPYC, Intel Xeon)."]}